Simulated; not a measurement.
{"formula": "NiV2Te6", "space_group": "C2/m", "property": "orbital make-up of the electronic states", "method": {"name": "r²SCAN+rVV10, with Löwdin's projections of the states", "program": "our DFT code", "known_error": "In our tests on 61 crystals, our DFT code and VASP agreed within 0.05 eV on a centre and 1 point on a share nine times in ten, but another choice of orbitals often changes a share by 10 to 60% of itself, and typically moves a centre by 0.1 eV, or by 0.3 for an early metal's d and 0.7 for a metal's p."}, "notes": ["Our DFT code projects the states on free atoms' orbitals, made orthogonal by Löwdin's method, and our own script averages over energy, so counts and shares are approximate.", "A shell's centre is the mean energy of the middle 80% of its filled states, over all its element's atoms, and its marks are the means around their 10% and 90% points. Its count includes its share of the bonds, so a formally empty shell has one too.", "Energies are from the Fermi level, and states are counted down to −12 eV, or −17 for V 3d, Te 5s and Te 5p. A shell may have gaps between its marks, so its centre is a mean and needn't be a level. Weight in a distant band can pull a mark far out, and the centre too.", "Densities of states are of both spins, and are converged to about 5%, except beside narrow peaks and in dips. Those at the Fermi level are averaged over about 0.1 eV, so beside a steep edge they take in its tail.", "The rest of the states lies in shells that aren't named, such as most elements' outer s, or in no orbital, as between the atoms. Most metals' empty p shells aren't projected on, so their neighbours' counts and shares take in part of that weight.", "These states are calculated without spin–orbit coupling, which would split Te 5p.", "The remaining notes are on the crystal's structure and ground state.", "r²SCAN+rVV10 can give a metal moments that are too large, or that the real one lacks, and can choose the wrong order."], "caution": "The crystal's structure or ground state is in some doubt; see the notes after the results.", "values": {"filled_shells": {"Ni 3d": {"electrons_per_atom": 8.9, "centre_eV": -1.71, "lower_mark_eV": -3.5, "upper_mark_eV": -0.8}, "V 3d": {"electrons_per_atom": 4.0, "centre_eV": -1.75, "lower_mark_eV": -4.9, "upper_mark_eV": -0.4}, "Te 5s": {"electrons_per_atom": 1.9, "centre_eV": -11.43, "lower_mark_eV": -12.7, "upper_mark_eV": -7.4}, "Te 5p": {"electrons_per_atom": 4.2, "centre_eV": -3.14, "lower_mark_eV": -5.4, "upper_mark_eV": -0.9}}, "states_at_the_fermi_level_per_eV_per_atom": 0.32, "mean_states_per_eV_per_atom_in_ranges_from_the_fermi_level": {"−1.5 to 0 eV": 1.06, "−0.3 to 0 eV": 0.5, "0 to 0.3 eV": 0.33, "0 to 1.5 eV": 0.61}, "shares_at_the_fermi_level_percent": {"V 3d": 43, "Te 5p": 42, "Ni 3d": 10, "Te 5s": 1, "the rest": 4}, "states_at_the_fermi_level_per_eV_per_atom_of_its_element": {"Ni 3d": 0.28, "V 3d": 0.63, "Te 5s": 0.005, "Te 5p": 0.21}}, "structure": {"cell": {"a": 13.402, "b": 3.488, "c": 10.912, "beta": 117.54}, "sites": [["Ni", "2a", 0, 0, 0], ["V", "4i", 0.3274, 0, 0.7121], ["Te", "4i", 0, 0, 0.7718], ["Te", "4i", 0.2076, 0, 0.121], ["Te", "4i", 0.3382, 0, 0.4589]], "relaxed_in": "r²SCAN+rVV10", "starting_structure": "a guess, made by putting other elements into a structure that a learned potential had relaxed, and scaling its cell"}, "ground_state": {"method": "r²SCAN+rVV10", "program": "our DFT code", "energy_above_hull_meV_per_atom": 181, "magnetic_order": "antiferromagnetic"}, "notes_on_the_results": {"notes": ["Within 1.5 eV of the Fermi level the density of states, per eV and atom and averaged over about 0.1 eV, is highest (1.70) at −1.15 eV. It stays above half of that from −2.58 to −0.58 eV, which reaches beyond those 1.5 eV. Within 1.5 eV of the Fermi level it is lowest (0.30) at +0.10 eV.", "The remaining notes are on the crystal's structure and ground state.", "A non-collinear magnetic order, of which none was calculated, is likely to be lower."]}, "run_times": {"this_property": ["Our DFT code, r²SCAN+rVV10 single point with density of states, 2 runs (18 atoms, 798-point k-mesh for the density of states, spin-polarised): 3.3 min (120 k-points) and 5.5 min (450 k-points) on 16 vCPUs (AMD EPYC)."]}}